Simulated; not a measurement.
{"material": "Cmcm Pd₃Te₂(021) on P-3m1 GeSb₄Te₇(0001)", "family": "metals on semiconductors and insulators", "design": {"substrate": "GeSb4Te7", "film": "Pd3Te2", "fit": 1}, "method": "Our DFT code. r²SCAN+rVV10 with PAW at 480 eV and a dipole correction, on two stoichiometric slabs that meet at one interface, in vacuum. A metal's slab is about 12 Å thick, and another's about 18 to 22 Å, or less in the densest crystals. The learned potential PET-MAD, with D3, thins the strained film, relaxes each slab's far face, and searches the placings of a few stored endings. It moves a magnetic metal, and some other magnets, only as a whole, and those thin as a usual metal does. For up to three pairs of endings, DFT then relaxes up to 6 Å on each side of the interface, with the rest of the film rigid, and the same atoms of each slab alone. The values are those of the pair with the highest work of separation less the cost of its two cuts, which is the potential's less what the bare slabs gain in DFT. Band edges are the unstrained bulk crystals' in HSE06, plus spin–orbit shifts from r²SCAN in VASP where an element is as heavy as Cu (in a magnet, only with Se, Br, Te or I). They are lined up by the atoms' potentials in each slab's middle, and followed to the interface along any field there. Where a metal's carriers enter r²SCAN's own bands, they are read just behind the relaxed atoms. The crystals were relaxed once beforehand in VASP's r²SCAN+rVV10, and PET-MAD ranked their faces.", "check_against_measurements": {"summary": "The barriers were compared with published measurements on 249 pairs, whatever face was measured and with a pair's two barriers related by its measured gap, and were 0.45 eV off for electrons and 0.53 for holes (root mean square), with the largest misses on wide gaps. Their differences between two substrates under one metal beat predicting none, though for electrons only narrowly without the gaps of over 5 eV, but those between two metals on one substrate didn't: they were 0.44 eV off against 0.38, though 70% of those measured at 0.2 eV or more had the right sign. The works were compared with those of 62 pairs, mostly from liquid drops on ceramics or glass and then raised by 28% (the median by which the solid metals' calculated surface energies exceed their liquids' measured surface tensions), and were 0.76 J/m² too high on average, most of all on nitrides, SiC and diamond, and their differences were worse than predicting none (1.04 against 0.54 J/m²). The dipole is unchecked. Where two metals' barriers were calculated to differ by 0.65 eV or more, the measured difference was typically a third of that, so a ranking of metals is the calculation's, and may not hold in real contacts. The 25 electron barriers that were calculated at 0.6 eV or less, with 1.5 eV or more for holes, were 0.5 eV too low on average. About a fifth of the library was added after this comparison: most of its magnets, ordered alloys and semimetals, every crystal of over 24 atoms, and those with Pr, Nd or a noble gas. Eleven electron barriers with those metals, seven of them Cr's, were then 0.77 eV off, or 0.43 without Cr on BN, which was 2.2 eV too low. Three more were stopped unfinished.", "properties": {"electron barrier": {"bar": "missed, with an error in a change of substrate of 0.63 eV, against a bar of 0.40 and 1.31 for predicting no change", "least_change_taken_as_resolved": "0.65 eV"}, "hole barrier": {"bar": "missed, with an error in a change of substrate of 0.80 eV, against a bar of 0.40 and 1.71 for predicting no change", "least_change_taken_as_resolved": "0.8 eV"}}, "failed": {"a barrier's change between two metals on one substrate": "an error of 0.44 eV, against a bar of 0.40 and 0.38 for predicting no change", "work of separation": "an error in a change of 1.04 J/m², against a bar of 0.45 and 0.54 for predicting no change"}}, "known_limit": "Against measurements of liquid metals on crystals with a gap, this method's works of separation did worse than predicting no change. They are those of ideal, clean faces, and can be many times the measured ones, above all on diamond, SiC and nitrides.", "no_result": "The electrons did not reach self-consistency.", "run_times": ["r²SCAN+rVV10 potentials and edges of a bulk crystal in our DFT code (12 atoms): 17 s on 16 vCPUs (AMD EPYC).", "HSE06 band edges of a bulk crystal in our DFT code (12 atoms): 36 s on 16 vCPUs (AMD EPYC).", "a step, with no result: 393 s on 16 vCPUs (AMD EPYC).", "structure search with the learned potential PET-MAD and D3 (174 atoms): 491 s on 16 vCPUs (AMD EPYC)."]}